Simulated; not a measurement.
{"material": "Cmc2₁ SrBi₂Ta₂O₉(100) on Fm-3m Ar(100)", "family": "junctions of semiconductors and insulators", "design": {"substrate": "Ar", "film": "SrBi2Ta2O9", "fit": 1}, "method": "One abrupt interface between two stoichiometric slabs in vacuum, at 0 K, with the film strained to the substrate. Indices are on the axes of each space group's standard setting. Each crystal was relaxed beforehand in r²SCAN+rVV10 in VASP. The learned potential PET-MAD ranked its faces and endings, and with D3 chose the arrangement, and but for magnetic metals and some other magnets set the film's thinning and inner displacements and each slab's far face, which DFT holds as they are. r²SCAN+rVV10 in our DFT code (PAW, 480 eV, dipole correction) relaxed up to 6 Å on each side of the interface, and the same atoms of each slab alone, for up to three pairs of endings. The values are those of the pair with the highest work of separation less the cost of its two cuts, which is the potential's less what the bare slabs gain in DFT. Band edges are those of the unstrained bulk crystals in HSE06, plus any spin–orbit shift from r²SCAN in VASP, lined up by the atoms' potentials in each slab's middle, and followed to the interface along any field there.", "check_against_measurements": {"summary": "The valence offsets were compared with published measurements on 103 pairs, whatever face was measured, and the conduction offsets on 40, many of them derived from measured gaps. They were 0.91 and 0.93 eV off (root mean square). Half of the valence offsets were within 0.38 eV, but 19 missed by over 1 eV, and the worst by 3.9 eV. Sorted afterwards, those with a face that is said to be made neutral by a partly filled plane, or with a warning of a field, did no better than predicting no change, and those with a gap of over 6 eV were about 1.2 eV off. The work and the dipole are unchecked. About a fifth of the library was added after this comparison: most of its magnets, ordered alloys and semimetals, every crystal of over 24 atoms, and those with Pr, Nd or a noble gas.", "properties": {"valence offset": {"bar": "missed, with a mean error in a change of 0.92 eV, against a bar of 0.35 and 1.76 for predicting no change", "least_change_taken_as_resolved": "0.95 eV"}, "conduction offset": {"bar": "missed, with a mean error in a change of 0.70 eV, against a bar of 0.35 and 1.42 for predicting no change", "least_change_taken_as_resolved": "0.95 eV"}}}, "known_limit": "Our DFT code often warns that a k-mesh, which is shifted off Γ, lacks the crystal's symmetry. For 107 bulk crystals with that warning, the HSE06 gaps were within 0.1 eV of VASP's. Its effect on the slabs is untested.", "warnings": ["Only those faces of SrBi₂Ta₂O₉ that have small cells were tried, so it may have one of lower energy.", "Nothing tests how far the two crystals would react in time, or whether this interface could be grown. Other faces, endings or oxygen contents can give very different values."], "caution": "Some of these results are doubtful; see the notes after them.", "substrate": {"formula": "Ar", "space_group": "Fm-3m", "lattice_lengths_A": [5.176, 5.176, 5.176], "face": "(100)", "cells_in_the_ending": 1, "outer_planes_before_relaxing": "Ar, Ar at 2.6 Å", "hse06_gap_eV": 10.41, "r2scan_rvv10_gap_without_spin_orbit_coupling_eV": 9.53, "spin_orbit_coupling_included": false, "bare_ionisation_energy_eV": 10.9, "bare_electron_affinity_eV": 0.49}, "film": {"formula": "SrBi2Ta2O9", "space_group": "Cmc2_1", "lattice_lengths_A": [24.755, 5.533, 5.518], "face": "(100)", "cells_in_the_ending": 1, "outer_planes_before_relaxing": "O₂, Bi₂ at 1.3 Å, O₂ at 2.3 Å (the cut goes through a plane of O₄, and leaves it partly filled, with O₂)", "on_the_relaxed_bare_face": "each element's outermost atom lies at a depth of 0.0 Å for O, 1.1 Å for Bi, 4.2 Å for Ta and 6.1 Å for Sr", "note": "The lattice lengths are the unstrained crystal's, and the bare levels the strained film's.", "hse06_gap_eV": 3.74, "r2scan_rvv10_gap_without_spin_orbit_coupling_eV": 2.9, "spin_orbit_coupling_included": true, "bare_ionisation_energy_eV": 8.69, "bare_electron_affinity_eV": 4.95}, "fit": "2 cells of SrBi₂Ta₂O₉(100) on 5 of Ar(100), with [011] along [01-3], in 67.0 Å² and 147 atoms; the film is strained by +4.9% and +4.6% in the plane and −3.3% along its normal", "values": {"valence_offset_eV": 2.55, "conduction_offset_eV": -4.13, "work_of_separation_J_per_m2": 0.11, "shortest_distance_across_A": 3.24, "interface_dipole_eV": 0.33, "alignment": "straddling (type I), with the lower conduction edge in SrBi₂Ta₂O₉ and the higher valence edge in SrBi₂Ta₂O₉"}, "standard_errors": {}, "definitions": {"valence_offset_eV": "The film's valence edge less the substrate's.", "conduction_offset_eV": "The film's conduction edge less the substrate's.", "work_of_separation_J_per_m2": "The energy to part the interface into two relaxed slabs, with the film still strained.", "shortest_distance_across_A": "The shortest distance between an atom of the substrate and one of the film.", "interface_dipole_eV": "How far joining raises the film's levels against the substrate's, from where a common vacuum level puts them."}, "search": ["the learned potential PET-MAD, with D3's dispersion, relaxed 32 placings, and has a work of separation of 0.14 J/m² for this one", "SrBi₂Ta₂O₉ ends, before relaxing and in one cell of its face, in O₂, Bi₂ at 1.3 Å, O₂ at 2.3 Å (the cut goes through a plane of O₄, and leaves it partly filled, with O₂)"], "other_endings": [], "bonding": "shortest distance across 3.24 Å (O–Ar, the film's atom first); contacts within 1.17 times their covalent radii and 0.7 Å of both atoms' shortest: none", "structure": {"cell_A": [[3.66, 7.321, 0.0], [-7.321, 3.66, 0.0], [0.0, 0.0, 57.6]], "symbols": "Ar Ar Ar Ar Ar Ar Ar Ar Ar Ar Ar Ar Ar Ar Ar Ar Ar Ar Ar Ar Ar Ar Ar Ar Ar Ar Ar Ar Ar Ar Ar Ar Ar Ar Ar O O Bi Bi O O Ta Ta O O O O Sr Sr O O O O O O Ta Ta O O Bi Bi O O O O Bi Bi O O Ta Ta O O O O Sr Sr O O O O Ta Ta O O O O Bi Bi O O O O Bi Bi O O Ta Ta O O O O Sr Sr O O O O O O Ta Ta O O Bi Bi O O O O Bi Bi O O Ta Ta O O O O Sr Sr O O O O Ta Ta O O O O Bi Bi O O", "substrate_atoms": 35, "positions_from_the_learned_potential_A": [[-3.72, 3.65, 7.05], [-1.86, 5.48, 9.79], [-3.66, 3.66, 12.52], [-1.83, 5.49, 15.11], [-3.66, 3.66, 17.69], [-2.03, 5.5, 20.46], [-2.83, 3.57, 24.35], [-3.72, 7.31, 7.05], [-1.86, 9.14, 9.79], [-3.66, 7.32, 12.52], [-1.83, 9.15, 15.11], [-3.66, 7.32, 17.69], [-1.76, 9.15, 20.21], [-3.62, 7.11, 24.2], [3.6, 7.31, 7.05], [-5.52, 5.48, 9.79], [0.0, 0.0, 12.52], [-5.49, 5.49, 15.11], [0.0, 0.0, 17.69], [-5.31, 4.91, 21.89], [3.08, 6.95, 23.93], [-0.06, 3.65, 7.05], [1.8, 5.48, 9.79], [0.0, 3.66, 12.52], [1.83, 5.49, 15.11], [0.0, 3.66, 17.69], [1.96, 5.56, 20.3], [0.31, 4.2, 23.02], [-0.06, 7.31, 7.05], [-1.86, 1.82, 9.79], [0.0, 7.32, 12.52], [-1.83, 1.83, 15.11], [0.0, 7.32, 17.69], [-1.42, 1.87, 20.66], [-0.28, 7.74, 23.02], [2.66, 7.23, 50.55], [-2.34, 2.51, 50.55], [-2.72, 7.12, 49.42], [-3.45, 3.82, 49.42], [-3.51, 9.62, 48.19], [-4.32, 6.29, 48.19], [-3.08, 10.0, 46.39], [-4.89, 6.34, 46.39], [-1.18, 8.89, 46.43], [-5.75, 4.31, 46.43], [2.55, 7.14, 45.99], [-2.19, 2.52, 46.0], [-3.99, 3.58, 44.4], [-0.3, 1.76, 44.4], [-5.03, 6.0, 44.4], [-2.76, 9.79, 44.4], [-2.2, 2.53, 42.73], [2.54, 7.15, 42.73], [-5.72, 4.31, 42.41], [-1.21, 8.85, 42.39], [-4.9, 6.33, 42.39], [-3.06, 10.0, 42.4], [-4.5, 6.15, 40.57], [-3.27, 9.62, 40.57], [-3.9, 4.08, 39.62], [-2.45, 7.62, 39.6], [-5.7, 4.63, 38.47], [-1.35, 9.13, 38.46], [-2.27, 2.73, 38.37], [2.54, 7.37, 38.37], [0.3, 8.53, 37.23], [-2.97, 10.49, 37.22], [-4.18, 3.2, 36.26], [0.07, 1.57, 36.26], [-3.98, 3.6, 34.44], [-0.33, 1.76, 34.44], [-2.12, 2.44, 34.44], [2.52, 7.05, 34.43], [-5.69, 4.41, 34.1], [-1.29, 8.93, 34.1], [-3.07, 9.98, 32.43], [-4.88, 6.33, 32.43], [-0.46, 1.42, 32.43], [-3.68, 3.39, 32.43], [-1.28, 8.92, 30.83], [-5.69, 4.4, 30.83], [-0.32, 1.76, 30.44], [-3.99, 3.59, 30.44], [2.49, 7.06, 30.4], [-2.09, 2.48, 30.4], [0.24, 1.71, 28.64], [-4.39, 3.21, 28.64], [-2.51, 10.18, 27.43], [0.03, 7.94, 27.38], [-1.39, 8.9, 26.27], [-5.59, 4.45, 26.29], [-2.83, 5.4, 50.55], [-4.17, 8.0, 50.55], [-0.89, 1.62, 49.42], [2.04, 5.65, 49.42], [-1.68, 4.13, 48.19], [1.17, 8.12, 48.19], [-1.25, 4.5, 46.39], [0.6, 8.17, 46.39], [0.65, 3.4, 46.43], [-0.26, 6.14, 46.43], [-2.94, 5.31, 45.99], [-4.02, 8.01, 46.0], [1.5, 5.41, 44.4], [-2.13, 7.25, 44.4], [0.46, 7.83, 44.4], [-0.93, 4.3, 44.4], [-4.03, 8.02, 42.73], [-2.95, 5.32, 42.73], [-0.23, 6.14, 42.41], [0.62, 3.36, 42.39], [0.59, 8.16, 42.39], [-1.23, 4.51, 42.4], [0.99, 7.98, 40.57], [-1.44, 4.13, 40.57], [1.59, 5.91, 39.62], [-0.62, 2.13, 39.6], [-0.21, 6.46, 38.47], [0.48, 3.64, 38.46], [-4.1, 8.22, 38.37], [-2.95, 5.54, 38.37], [-5.19, 6.7, 37.23], [-1.14, 4.99, 37.22], [1.31, 5.03, 36.26], [-1.76, 7.06, 36.26], [1.51, 5.43, 34.44], [-2.16, 7.25, 34.44], [-3.95, 7.93, 34.44], [-2.97, 5.22, 34.43], [-0.2, 6.24, 34.1], [0.54, 3.44, 34.1], [-1.24, 4.49, 32.43], [0.61, 8.16, 32.43], [-2.29, 6.91, 32.43], [1.82, 5.22, 32.43], [0.55, 3.43, 30.82], [-0.2, 6.23, 30.84], [-2.15, 7.26, 30.44], [1.5, 5.42, 30.44], [-3.0, 5.23, 30.4], [-3.92, 7.97, 30.4], [-1.59, 7.2, 28.64], [1.07, 5.06, 28.63], [-0.71, 4.65, 27.44], [-5.44, 6.15, 27.43], [0.46, 3.4, 26.3], [-0.2, 6.24, 26.26]], "relaxed_positions_A": [[-3.72, 3.65, 7.05], [-1.86, 5.48, 9.79], [-3.66, 3.66, 12.52], [-1.83, 5.49, 15.11], [-3.66, 3.66, 17.69], [-1.92, 5.51, 20.5], [-2.75, 3.53, 24.57], [-3.72, 7.31, 7.05], [-1.86, 9.14, 9.79], [-3.66, 7.32, 12.52], [-1.83, 9.15, 15.11], [-3.66, 7.32, 17.69], [-1.78, 9.13, 20.24], [-3.64, 7.02, 24.42], [3.6, 7.31, 7.05], [-5.52, 5.48, 9.79], [0.0, 0.0, 12.52], [-5.49, 5.49, 15.11], [0.0, 0.0, 17.69], [-5.32, 4.92, 21.9], [3.07, 6.95, 24.04], [-0.06, 3.65, 7.05], [1.8, 5.48, 9.79], [0.0, 3.66, 12.52], [1.83, 5.49, 15.11], [0.0, 3.66, 17.69], [1.89, 5.56, 20.31], [0.34, 4.19, 23.1], [-0.06, 7.31, 7.05], [-1.86, 1.82, 9.79], [0.0, 7.32, 12.52], [-1.83, 1.83, 15.11], [0.0, 7.32, 17.69], [-1.52, 1.86, 20.66], [-0.29, 7.72, 23.11], [2.65, 7.23, 50.5], [-2.35, 2.51, 50.5], [-2.73, 7.11, 49.37], [-3.45, 3.82, 49.37], [-3.51, 9.62, 48.14], [-4.33, 6.29, 48.14], [-3.08, 9.99, 46.34], [-4.9, 6.34, 46.34], [-1.18, 8.88, 46.38], [-5.76, 4.31, 46.38], [2.54, 7.14, 45.94], [-2.2, 2.51, 45.95], [-4.0, 3.57, 44.35], [-0.31, 1.75, 44.35], [-5.04, 5.99, 44.35], [-2.77, 9.79, 44.35], [-2.21, 2.52, 42.68], [2.54, 7.15, 42.68], [-5.73, 4.31, 42.35], [-1.21, 8.85, 42.34], [-4.91, 6.33, 42.34], [-3.07, 10.0, 42.35], [-4.5, 6.15, 40.52], [-3.27, 9.61, 40.52], [-3.9, 4.07, 39.57], [-2.45, 7.61, 39.55], [-5.71, 4.63, 38.42], [-1.36, 9.13, 38.4], [-2.27, 2.73, 38.32], [2.54, 7.37, 38.32], [0.3, 8.52, 37.18], [-2.98, 10.48, 37.17], [-4.19, 3.2, 36.21], [0.07, 1.57, 36.21], [-3.98, 3.59, 34.39], [-0.33, 1.76, 34.39], [-2.13, 2.44, 34.39], [2.51, 7.05, 34.38], [-5.7, 4.4, 34.04], [-1.3, 8.93, 34.05], [-3.08, 9.98, 32.38], [-4.89, 6.33, 32.38], [-0.46, 1.42, 32.38], [-3.68, 3.38, 32.38], [-1.29, 8.92, 30.78], [-5.69, 4.4, 30.79], [-0.33, 1.76, 30.39], [-3.99, 3.58, 30.39], [2.49, 7.06, 30.35], [-2.1, 2.47, 30.34], [0.25, 1.71, 28.59], [-4.42, 3.2, 28.59], [-2.53, 10.2, 27.36], [0.01, 7.96, 27.33], [-1.4, 8.92, 26.22], [-5.59, 4.47, 26.24], [-2.84, 5.4, 50.5], [-4.18, 8.0, 50.5], [-0.9, 1.62, 49.37], [2.04, 5.65, 49.37], [-1.68, 4.13, 48.14], [1.16, 8.12, 48.14], [-1.25, 4.5, 46.34], [0.59, 8.17, 46.34], [0.65, 3.39, 46.38], [-0.26, 6.14, 46.38], [-2.95, 5.31, 45.94], [-4.03, 8.0, 45.95], [1.49, 5.4, 44.35], [-2.14, 7.24, 44.35], [0.45, 7.82, 44.35], [-0.94, 4.3, 44.35], [-4.04, 8.01, 42.68], [-2.95, 5.32, 42.68], [-0.23, 6.14, 42.35], [0.62, 3.36, 42.34], [0.58, 8.16, 42.34], [-1.24, 4.51, 42.35], [0.99, 7.98, 40.52], [-1.44, 4.12, 40.52], [1.59, 5.9, 39.57], [-0.62, 2.12, 39.55], [-0.22, 6.46, 38.42], [0.47, 3.64, 38.4], [-4.1, 8.22, 38.32], [-2.96, 5.54, 38.32], [-5.2, 6.69, 37.18], [-1.15, 4.99, 37.17], [1.3, 5.03, 36.21], [-1.76, 7.06, 36.21], [1.51, 5.42, 34.39], [-2.16, 7.25, 34.39], [-3.96, 7.93, 34.39], [-2.98, 5.22, 34.38], [-0.21, 6.23, 34.04], [0.53, 3.44, 34.05], [-1.25, 4.49, 32.38], [0.6, 8.16, 32.38], [-2.29, 6.91, 32.38], [1.81, 5.21, 32.38], [0.54, 3.43, 30.78], [-0.2, 6.23, 30.79], [-2.16, 7.25, 30.39], [1.5, 5.42, 30.39], [-3.0, 5.22, 30.35], [-3.94, 7.96, 30.34], [-1.59, 7.2, 28.59], [1.06, 5.06, 28.59], [-0.71, 4.66, 27.37], [-5.43, 6.17, 27.38], [0.47, 3.42, 26.25], [-0.21, 6.26, 26.21]], "largest_force_eV_per_A": 0.042}, "notes_on_the_results": {"warnings": ["In the slab of SrBi₂Ta₂O₉, the elements' potentials have shifted from the bulk's by amounts that differ by 0.52 eV, and their mean places its edges.", "SrBi₂Ta₂O₉'s bare levels, and so the dipole, are those of its partly filled plane, and may be far from a real surface's. So may the line-up, where the crystals hardly bond.", "The joined cell has rearranged, moving an atom of Ar in Ar by 1.9 Å, and another search could end elsewhere.", "In the joined cell, through much of the slab of SrBi₂Ta₂O₉, some distances between neighbours have changed by about 0.3 Å beyond any strain, so it may no longer have the structure that is named."]}, "run_times": ["structure search with the learned potential PET-MAD and D3 (147 atoms): 502 s on 16 vCPUs (AMD EPYC).", "r²SCAN+rVV10 potentials and edges of a bulk crystal in our DFT code, 2 runs (1 to 28 atoms): 9 to 16 s each on 16 vCPUs (AMD EPYC, Intel Xeon).", "HSE06 band edges of a bulk crystal in our DFT code (1 atoms): 5 s on 16 vCPUs (AMD EPYC).", "HSE06 band edges of a bulk crystal in our DFT code (28 atoms): 33 s on 60 vCPUs (AMD EPYC).", "r²SCAN+rVV10 relaxation of a slab in our DFT code, 3 runs (35 to 147 atoms): 17 to 210 s each on 16 vCPUs (AMD EPYC).", "r²SCAN+rVV10 single point of a slab in our DFT code, 3 runs (35 to 147 atoms): 19 to 206 s each on 16 vCPUs (AMD EPYC)."]}